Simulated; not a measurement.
{"material": "I-42d CuInSe₂(110) on R3m BaTiO₃(11-20)", "family": "junctions of semiconductors and insulators", "design": {"substrate": "BaTiO3 R3m", "film": "CuInSe2", "fit": 1}, "method": "One abrupt interface between two stoichiometric slabs in vacuum, at 0 K, with the film strained to the substrate. Indices are on the axes of each space group's standard setting. Each crystal was relaxed beforehand in r²SCAN+rVV10 in VASP. The learned potential PET-MAD ranked its faces and endings, and with D3 chose the arrangement, and but for magnetic metals and some other magnets set the film's thinning and inner displacements and each slab's far face, which DFT holds as they are. r²SCAN+rVV10 in our DFT code (PAW, 480 eV, dipole correction) relaxed up to 6 Å on each side of the interface, and the same atoms of each slab alone, for up to three pairs of endings. The values are those of the pair with the highest work of separation less the cost of its two cuts, which is the potential's less what the bare slabs gain in DFT. Band edges are those of the unstrained bulk crystals in HSE06, plus any spin–orbit shift from r²SCAN in VASP, lined up by the atoms' potentials in each slab's middle, and followed to the interface along any field there.", "check_against_measurements": {"summary": "The valence offsets were compared with published measurements on 103 pairs, whatever face was measured, and the conduction offsets on 40, many of them derived from measured gaps. They were 0.91 and 0.93 eV off (root mean square). Half of the valence offsets were within 0.38 eV, but 19 missed by over 1 eV, and the worst by 3.9 eV. Sorted afterwards, those with a face that is said to be made neutral by a partly filled plane, or with a warning of a field, did no better than predicting no change, and those with a gap of over 6 eV were about 1.2 eV off. The work and the dipole are unchecked. About a fifth of the library was added after this comparison: most of its magnets, ordered alloys and semimetals, every crystal of over 24 atoms, and those with Pr, Nd or a noble gas.", "properties": {"valence offset": {"bar": "missed, with a mean error in a change of 0.92 eV, against a bar of 0.35 and 1.76 for predicting no change", "least_change_taken_as_resolved": "0.95 eV"}, "conduction offset": {"bar": "missed, with a mean error in a change of 0.70 eV, against a bar of 0.35 and 1.42 for predicting no change", "least_change_taken_as_resolved": "0.95 eV"}}}, "known_limit": "Our DFT code often warns that a k-mesh, which is shifted off Γ, lacks the crystal's symmetry. For 107 bulk crystals with that warning, the HSE06 gaps were within 0.1 eV of VASP's. Its effect on the slabs is untested.", "warnings": ["Nothing tests how far the two crystals would react in time, or whether this interface could be grown. Other faces, endings or oxygen contents can give very different values."], "caution": "Some of these results are doubtful; see the notes after them.", "substrate": {"formula": "BaTiO3", "space_group": "R3m", "lattice_lengths_A": [5.654, 5.654, 6.944], "face": "(11-20)", "cells_in_the_ending": 1, "outer_planes_before_relaxing": "O, BaTiO at 1.4 Å, O₂ at 2.8 Å (the cut goes through a plane of O₂, and leaves it partly filled, with O)", "on_the_relaxed_bare_face": "each element's outermost atom lies at a depth of 0.0 Å for O, 1.0 Å for Ba and 1.2 Å for Ti", "hse06_gap_eV": 3.67, "r2scan_rvv10_gap_without_spin_orbit_coupling_eV": 2.6, "spin_orbit_coupling_included": true, "bare_ionisation_energy_eV": 7.01, "bare_electron_affinity_eV": 3.35}, "film": {"formula": "CuInSe2", "space_group": "I-42d", "lattice_lengths_A": [5.786, 5.786, 11.613], "face": "(110)", "cells_in_the_ending": 1, "outer_planes_before_relaxing": "CuInSe₂, CuInSe₂ at 2.2 Å", "on_the_relaxed_bare_face": "each element's outermost atom lies at a depth of 0.0 Å for Se, 0.9 Å for In and 1.0 Å for Cu", "note": "The lattice lengths are the unstrained crystal's, and the bare levels the strained film's.", "hse06_gap_eV": 0.74, "r2scan_rvv10_gap_without_spin_orbit_coupling_eV": 0.03, "spin_orbit_coupling_included": true, "bare_ionisation_energy_eV": 5.55, "bare_electron_affinity_eV": 4.8}, "fit": "1 cell of CuInSe₂(110) on 2 of BaTiO₃(11-20), with [1-1-1] along [2-201], in 45.3 Å² and 114 atoms; the film is strained by −2.1% and −2.5% in the plane and +2.3% along its normal", "values": {"valence_offset_eV": 2.65, "conduction_offset_eV": -0.27, "work_of_separation_J_per_m2": 1.01, "shortest_distance_across_A": 2.25, "interface_dipole_eV": 1.19, "alignment": "straddling (type I), with the lower conduction edge in CuInSe₂ and the higher valence edge in CuInSe₂"}, "standard_errors": {}, "definitions": {"valence_offset_eV": "The film's valence edge less the substrate's.", "conduction_offset_eV": "The film's conduction edge less the substrate's.", "work_of_separation_J_per_m2": "The energy to part the interface into two relaxed slabs, with the film still strained.", "shortest_distance_across_A": "The shortest distance between an atom of the substrate and one of the film.", "interface_dipole_eV": "How far joining raises the film's levels against the substrate's, from where a common vacuum level puts them."}, "search": ["the learned potential PET-MAD, with D3's dispersion, relaxed 32 placings, and has a work of separation of 1.05 J/m² for this one", "BaTiO₃ ends, before relaxing and in one cell of its face, in O, BaTiO at 1.4 Å, O₂ at 2.8 Å (the cut goes through a plane of O₂, and leaves it partly filled, with O)", "CuInSe₂ ends, before relaxing and in one cell of its face, in CuInSe₂, CuInSe₂ at 2.2 Å"], "other_endings": [], "bonding": "shortest distance across 2.25 Å (In–O, the film's atom first); contacts within 1.17 times their covalent radii and 0.7 Å of both atoms' shortest: In–O 4.4 per nm² at 2.25–2.27 Å, Se–Ti 4.4 per nm² at 3.04–3.07 Å, Se–Ba 8.8 per nm² at 3.24–3.40 Å, Cu–Ba 2.2 per nm² at 3.81 Å", "structure": {"cell_A": [[-3.986, 5.664, 0.0], [-4.017, -5.664, 0.0], [0.0, 0.0, 56.0]], "symbols": "O Ba Ti O O O Ba Ti O O O Ba Ti O O O Ba Ti O O O Ba Ti O O O Ba Ti O O O Ba Ti O O O Ba Ti O O O Ba Ti O O O Ba Ti O O O Ba Ti O O O Ba Ti O O O Ba Ti O O O Ba Ti O O Se Cu In Se Se Cu In Se Se Cu In Se Se Cu In Se Se Cu In Se Se Cu In Se Se Cu In Se Se Cu In Se Se Cu In Se Se Cu In Se Se Cu In Se", "substrate_atoms": 70, "positions_from_the_learned_potential_A": [[-6.04, -1.43, 7.08], [-4.02, -0.02, 8.11], [-6.01, -2.63, 8.33], [-4.06, -3.0, 8.25], [-6.05, -1.51, 9.74], [-2.04, 1.24, 9.59], [-4.01, -2.84, 11.11], [-1.94, 0.08, 11.05], [-4.08, -0.05, 11.06], [-2.04, 1.34, 12.47], [-6.05, -1.49, 12.51], [-4.0, -0.0, 13.9], [-5.97, -2.78, 13.9], [-4.08, -2.89, 13.9], [-6.05, -1.49, 15.3], [-2.04, 1.34, 15.33], [-4.01, -2.84, 16.73], [-1.96, 0.05, 16.73], [-4.07, -0.06, 16.73], [-2.04, 1.34, 18.13], [-6.05, -1.49, 18.16], [-4.0, -0.0, 19.56], [-5.97, -2.78, 19.56], [-4.08, -2.89, 19.56], [-6.06, -1.51, 20.95], [-2.03, 1.33, 21.04], [-4.01, -2.86, 22.36], [-1.94, 0.05, 22.41], [-4.09, -0.07, 22.4], [-2.06, 1.24, 23.86], [-6.03, -1.53, 23.77], [-4.03, 0.06, 25.28], [-5.99, -2.74, 25.09], [-4.07, -3.15, 25.15], [-5.72, -1.63, 26.48], [-2.04, -1.43, 7.08], [-0.02, -0.02, 8.11], [-2.01, -2.63, 8.33], [-4.04, 2.67, 8.25], [-2.05, -1.51, 9.74], [-6.05, 1.24, 9.59], [-4.0, 2.82, 11.11], [-5.95, 0.08, 11.05], [-0.08, -0.05, 11.06], [-6.04, 1.34, 12.47], [-2.05, -1.49, 12.51], [-3.99, 5.66, 13.9], [-5.96, 2.89, 13.9], [-4.06, 2.77, 13.9], [-2.05, -1.49, 15.3], [-6.04, 1.34, 15.33], [-4.0, 2.83, 16.73], [-5.96, 0.05, 16.73], [-0.07, -0.06, 16.73], [-6.04, 1.34, 18.13], [-2.05, -1.49, 18.16], [-3.99, 5.66, 19.56], [-5.96, 2.89, 19.56], [-4.06, 2.77, 19.56], [-2.04, -1.51, 20.96], [-6.04, 1.33, 21.03], [-4.0, 2.81, 22.35], [-5.95, 0.05, 22.4], [-0.08, -0.09, 22.43], [-6.04, 1.25, 23.86], [-2.07, -1.54, 23.77], [-4.01, 5.54, 25.47], [-2.01, -2.75, 25.12], [-4.04, 2.79, 25.2], [-2.36, -1.6, 26.46], [-1.92, 1.22, 48.73], [-3.98, -3.33, 47.97], [-4.16, 2.26, 48.02], [-6.2, 1.17, 48.92], [-4.16, -1.45, 46.61], [-6.0, 0.21, 46.75], [-1.93, -0.11, 46.52], [-3.76, 4.18, 46.36], [-5.9, 1.31, 44.59], [-3.99, 2.76, 44.44], [-4.03, -2.86, 44.44], [-2.11, 1.29, 44.31], [-4.11, 4.14, 42.48], [-2.0, -0.06, 42.35], [-6.0, -0.05, 42.35], [-3.88, -1.53, 42.22], [-1.87, 1.31, 40.38], [-4.01, -2.89, 40.26], [-3.99, 2.78, 40.26], [-6.11, 1.31, 40.13], [-4.12, -1.52, 38.3], [-6.0, -0.06, 38.16], [-2.0, -0.05, 38.16], [-3.86, 4.14, 38.04], [-5.87, 1.31, 36.2], [-3.99, 2.77, 36.08], [-4.01, -2.88, 36.08], [-2.11, 1.31, 35.95], [-4.11, 4.14, 34.11], [-2.0, -0.06, 33.98], [-6.0, -0.05, 33.98], [-3.88, -1.53, 33.85], [-1.86, 1.31, 32.04], [-4.02, -2.88, 31.87], [-3.98, 2.78, 31.89], [-6.13, 1.34, 31.78], [-4.17, -1.46, 29.96], [-5.99, 0.06, 29.76], [-1.99, -0.12, 29.86], [-3.82, 4.15, 29.7], [-6.12, 1.25, 27.72], [-4.15, 2.32, 28.27], [-4.03, -2.58, 27.61], [-2.08, 1.33, 27.75]], "relaxed_positions_A": [[-6.04, -1.43, 7.08], [-4.02, -0.02, 8.11], [-6.01, -2.63, 8.33], [-4.06, -3.0, 8.25], [-6.05, -1.51, 9.74], [-2.04, 1.24, 9.59], [-4.01, -2.84, 11.11], [-1.94, 0.08, 11.05], [-4.08, -0.05, 11.06], [-2.04, 1.34, 12.47], [-6.05, -1.49, 12.51], [-4.0, -0.0, 13.9], [-5.97, -2.78, 13.9], [-4.08, -2.89, 13.9], [-6.05, -1.49, 15.3], [-2.04, 1.34, 15.33], [-4.01, -2.84, 16.73], [-1.96, 0.05, 16.73], [-4.07, -0.06, 16.73], [-2.04, 1.34, 18.13], [-6.05, -1.49, 18.16], [-4.0, -0.0, 19.56], [-5.97, -2.78, 19.56], [-4.08, -2.89, 19.56], [-6.06, -1.51, 20.94], [-2.04, 1.33, 21.02], [-4.01, -2.87, 22.36], [-1.94, 0.05, 22.41], [-4.08, -0.07, 22.39], [-2.05, 1.25, 23.85], [-6.02, -1.52, 23.75], [-4.04, 0.07, 25.27], [-6.0, -2.74, 25.1], [-4.06, -3.14, 25.12], [-5.69, -1.62, 26.46], [-2.04, -1.43, 7.08], [-0.02, -0.02, 8.11], [-2.01, -2.63, 8.33], [-4.04, 2.67, 8.25], [-2.05, -1.51, 9.74], [-6.05, 1.24, 9.59], [-4.0, 2.82, 11.11], [-5.95, 0.08, 11.05], [-0.08, -0.05, 11.06], [-6.04, 1.34, 12.47], [-2.05, -1.49, 12.51], [-3.99, 5.66, 13.9], [-5.96, 2.89, 13.9], [-4.06, 2.77, 13.9], [-2.05, -1.49, 15.3], [-6.04, 1.34, 15.33], [-4.0, 2.83, 16.73], [-5.96, 0.05, 16.73], [-0.07, -0.06, 16.73], [-6.04, 1.34, 18.13], [-2.05, -1.49, 18.16], [-3.99, 5.66, 19.56], [-5.96, 2.89, 19.56], [-4.06, 2.77, 19.56], [-2.04, -1.51, 20.94], [-6.05, 1.34, 21.01], [-4.0, 2.81, 22.36], [-5.95, 0.06, 22.4], [-0.08, -0.08, 22.41], [-6.03, 1.26, 23.84], [-2.07, -1.53, 23.75], [-4.01, 5.53, 25.48], [-2.04, -2.74, 25.13], [-4.04, 2.8, 25.18], [-2.38, -1.58, 26.45], [-1.93, 1.27, 48.75], [-3.99, -3.28, 47.99], [-4.17, 2.31, 48.03], [-6.21, 1.22, 48.94], [-4.16, -1.4, 46.62], [-6.01, 0.26, 46.77], [-1.94, -0.06, 46.53], [-3.77, 4.23, 46.37], [-5.91, 1.36, 44.6], [-4.0, 2.81, 44.45], [-4.04, -2.81, 44.45], [-2.12, 1.34, 44.33], [-4.12, 4.19, 42.5], [-2.01, -0.01, 42.36], [-6.01, 0.0, 42.36], [-3.89, -1.47, 42.24], [-1.88, 1.36, 40.4], [-4.02, -2.84, 40.28], [-4.0, 2.84, 40.28], [-6.12, 1.36, 40.15], [-4.13, -1.47, 38.31], [-6.01, -0.01, 38.18], [-2.01, 0.0, 38.18], [-3.87, 4.19, 38.05], [-5.88, 1.36, 36.21], [-4.0, 2.82, 36.09], [-4.02, -2.83, 36.09], [-2.12, 1.36, 35.96], [-4.12, 4.19, 34.12], [-2.01, -0.01, 33.99], [-6.01, 0.0, 33.99], [-3.89, -1.47, 33.87], [-1.86, 1.36, 32.05], [-4.01, -2.83, 31.9], [-3.98, 2.82, 31.93], [-6.13, 1.37, 31.77], [-4.15, -1.42, 29.97], [-5.97, 0.1, 29.75], [-1.98, -0.07, 29.88], [-3.81, 4.19, 29.72], [-6.11, 1.27, 27.68], [-4.16, 2.33, 28.33], [-4.03, -2.57, 27.65], [-2.08, 1.36, 27.73]], "largest_force_eV_per_A": 0.037}, "notes_on_the_results": {"warnings": ["BaTiO₃'s bare levels, and so the dipole, are those of its partly filled plane, and may be far from a real surface's. So may the line-up, where the crystals hardly bond.", "r²SCAN all but closes CuInSe₂'s gap, so its edges are less sure."]}, "run_times": ["structure search with the learned potential PET-MAD and D3 (114 atoms): 385 s on 16 vCPUs (AMD EPYC).", "r²SCAN+rVV10 potentials and edges of a bulk crystal in our DFT code, 2 runs (5 to 8 atoms): 8 to 10 s each on 16 vCPUs (AMD EPYC, Intel Xeon).", "HSE06 band edges of a bulk crystal in our DFT code, 2 runs (5 to 8 atoms): 6 to 13 s each on 16 vCPUs (AMD EPYC).", "r²SCAN+rVV10 relaxation of a slab in our DFT code, 3 runs (44 to 114 atoms): 164 to 949 s each on 16 vCPUs (Intel Xeon).", "r²SCAN+rVV10 single point of a slab in our DFT code, 3 runs (44 to 114 atoms): 85 to 246 s each on 16 vCPUs (Intel Xeon)."]}